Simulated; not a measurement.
{"material": "I4/mmm Ca₄Sb₂O(001) on Fm-3m Rb₂SnCl₆(100)", "family": "junctions of semiconductors and insulators", "design": {"substrate": "Rb2SnCl6", "film": "Ca4Sb2O", "fit": 1}, "method": "One abrupt interface between two stoichiometric slabs in vacuum, at 0 K, with the film strained to the substrate. Indices are on the axes of each space group's standard setting. Each crystal was relaxed beforehand in r²SCAN+rVV10 in VASP. The learned potential PET-MAD ranked its faces and endings, and with D3 chose the arrangement, and but for magnetic metals and some other magnets set the film's thinning and inner displacements and each slab's far face, which DFT holds as they are. r²SCAN+rVV10 in our DFT code (PAW, 480 eV, dipole correction) relaxed up to 6 Å on each side of the interface, and the same atoms of each slab alone, for up to three pairs of endings. The values are those of the pair with the highest work of separation less the cost of its two cuts, which is the potential's less what the bare slabs gain in DFT. Band edges are those of the unstrained bulk crystals in HSE06, plus any spin–orbit shift from r²SCAN in VASP, lined up by the atoms' potentials in each slab's middle, and followed to the interface along any field there.", "check_against_measurements": {"summary": "The valence offsets were compared with published measurements on 103 pairs, whatever face was measured, and the conduction offsets on 40, many of them derived from measured gaps. They were 0.91 and 0.93 eV off (root mean square). Half of the valence offsets were within 0.38 eV, but 19 missed by over 1 eV, and the worst by 3.9 eV. Sorted afterwards, those with a face that is said to be made neutral by a partly filled plane, or with a warning of a field, did no better than predicting no change, and those with a gap of over 6 eV were about 1.2 eV off. The work and the dipole are unchecked. About a fifth of the library was added after this comparison: most of its magnets, ordered alloys and semimetals, every crystal of over 24 atoms, and those with Pr, Nd or a noble gas.", "properties": {"valence offset": {"bar": "missed, with a mean error in a change of 0.92 eV, against a bar of 0.35 and 1.76 for predicting no change", "least_change_taken_as_resolved": "0.95 eV"}, "conduction offset": {"bar": "missed, with a mean error in a change of 0.70 eV, against a bar of 0.35 and 1.42 for predicting no change", "least_change_taken_as_resolved": "0.95 eV"}}}, "known_limit": "Our DFT code often warns that a k-mesh, which is shifted off Γ, lacks the crystal's symmetry. For 107 bulk crystals with that warning, the HSE06 gaps were within 0.1 eV of VASP's. Its effect on the slabs is untested.", "warnings": ["Nothing tests how far the two crystals would react in time, or whether this interface could be grown. Other faces, endings or oxygen contents can give very different values."], "caution": "Some of these results are doubtful; see the notes after them.", "substrate": {"formula": "Rb2SnCl6", "space_group": "Fm-3m", "lattice_lengths_A": [10.023, 10.023, 10.023], "face": "(100)", "cells_in_the_ending": 1, "outer_planes_before_relaxing": "RbCl, SnCl₄ at 2.5 Å (the cut goes through a plane of Rb₂Cl₂, and leaves it partly filled, with RbCl)", "on_the_relaxed_bare_face": "each element's outermost atom lies at a depth of 0.0 Å for Cl, 0.4 Å for Rb and 2.5 Å for Sn", "hse06_gap_eV": 3.78, "r2scan_rvv10_gap_without_spin_orbit_coupling_eV": 2.93, "spin_orbit_coupling_included": true, "bare_ionisation_energy_eV": 6.73, "bare_electron_affinity_eV": 2.96}, "film": {"formula": "Ca4Sb2O", "space_group": "I4/mmm", "lattice_lengths_A": [4.679, 4.679, 16.253], "face": "(001)", "cells_in_the_ending": 1, "outer_planes_before_relaxing": "Ca, Sb at 0.4 Å, Ca₂O at 2.7 Å", "on_the_relaxed_bare_face": "each element's outermost atom lies at a depth of 0.0 Å for Ca, 0.3 Å for Sb and 2.6 Å for O", "note": "The lattice lengths are the unstrained crystal's, and the bare levels the strained film's.", "hse06_gap_eV": 1.36, "r2scan_rvv10_gap_without_spin_orbit_coupling_eV": 1.24, "spin_orbit_coupling_included": true, "bare_ionisation_energy_eV": 3.72, "bare_electron_affinity_eV": 2.36}, "fit": "5 cells of Ca₄Sb₂O(001) on 2 of Rb₂SnCl₆(100), with [120] along [001], in 100.5 Å² and 177 atoms; the film is strained by −4.2% and −4.2% in the plane and +2.3% along its normal", "values": {"valence_offset_eV": 3.87, "conduction_offset_eV": 1.46, "work_of_separation_J_per_m2": 0.19, "shortest_distance_across_A": 2.86, "interface_dipole_eV": 0.86, "alignment": "a broken gap (type III), with the lower conduction edge in Rb₂SnCl₆ and the higher valence edge in Ca₄Sb₂O"}, "standard_errors": {"valence_offset_eV": 0.2, "conduction_offset_eV": 0.2, "interface_dipole_eV": 0.2}, "definitions": {"valence_offset_eV": "The film's valence edge less the substrate's.", "conduction_offset_eV": "The film's conduction edge less the substrate's.", "work_of_separation_J_per_m2": "The energy to part the interface into two relaxed slabs, with the film still strained.", "shortest_distance_across_A": "The shortest distance between an atom of the substrate and one of the film.", "interface_dipole_eV": "How far joining raises the film's levels against the substrate's, from where a common vacuum level puts them.", "standard_errors": "Rough allowances for tied endings, a field in a slab, charge in r²SCAN's bands or a semimetal's gap on the k-mesh. They aren't statistical, and leave out the method's own error."}, "search": ["the learned potential PET-MAD, with D3's dispersion, relaxed 32 placings, and has a work of separation of 0.30 J/m² for this one", "Rb₂SnCl₆ ends, before relaxing and in one cell of its face, in RbCl, SnCl₄ at 2.5 Å (the cut goes through a plane of Rb₂Cl₂, and leaves it partly filled, with RbCl)", "Ca₄Sb₂O ends, before relaxing and in one cell of its face, in Ca, Sb at 0.4 Å, Ca₂O at 2.7 Å"], "other_endings": [], "bonding": "shortest distance across 2.86 Å (Ca–Cl, the film's atom first); contacts within 1.17 times their covalent radii and 0.7 Å of both atoms' shortest: Ca–Cl 2.0 per nm² at 2.86–2.91 Å, Ca–Rb 2.0 per nm² at 4.00–4.18 Å, Sb–Rb 2.0 per nm² at 4.16–4.17 Å", "structure": {"cell_A": [[7.087, 7.087, 0.0], [-7.087, 7.087, 0.0], [0.0, 0.0, 60.48]], "symbols": "Rb Cl Sn Cl Cl Cl Cl Cl Rb Rb Cl Sn Cl Cl Cl Cl Cl Rb Rb Cl Sn Cl Cl Cl Cl Cl Rb Rb Cl Sn Cl Cl Cl Cl Cl Rb Rb Cl Sn Cl Cl Cl Cl Cl Rb Rb Cl Sn Cl Cl Cl Cl Cl Rb Rb Cl Sn Cl Cl Cl Cl Cl Rb Rb Cl Sn Cl Cl Cl Cl Cl Rb Ca Sb Ca Ca O Sb Ca Ca Sb Ca Ca O Sb Ca Ca Sb Ca Ca O Sb Ca Ca Sb Ca Ca O Sb Ca Ca Sb Ca Ca O Sb Ca Ca Sb Ca Ca O Sb Ca Ca Sb Ca Ca O Sb Ca Ca Sb Ca Ca O Sb Ca Ca Sb Ca Ca O Sb Ca Ca Sb Ca Ca O Sb Ca Ca Sb Ca Ca O Sb Ca Ca Sb Ca Ca O Sb Ca Ca Sb Ca Ca O Sb Ca Ca Sb Ca Ca O Sb Ca Ca Sb Ca Ca O Sb Ca", "substrate_atoms": 72, "positions_from_the_learned_potential_A": [[-3.55, 7.09, 8.21], [-3.55, 10.62, 7.79], [-3.54, 10.63, 10.26], [1.82, 5.27, 10.29], [-1.82, 8.89, 10.29], [-5.27, 8.9, 10.29], [5.27, 5.27, 10.28], [-3.54, 10.63, 12.71], [0.0, 3.54, 12.78], [-3.54, 7.08, 12.85], [7.09, 7.09, 12.87], [0.0, 0.0, 15.32], [-1.73, 8.81, 15.32], [1.73, 5.36, 15.32], [5.36, 5.36, 15.32], [1.73, 1.73, 15.32], [0.0, 0.0, 17.76], [-3.54, 7.09, 17.83], [0.0, 3.54, 17.83], [3.54, 3.54, 17.89], [3.54, 3.54, 20.33], [1.82, 5.27, 20.33], [-1.82, 8.9, 20.33], [1.82, 1.82, 20.33], [-1.82, 12.36, 20.33], [3.51, 3.54, 22.81], [0.0, 3.55, 22.75], [-3.55, 7.08, 22.77], [-0.03, 0.17, 22.98], [0.03, 14.12, 25.38], [-1.75, 8.79, 25.26], [1.77, 5.42, 25.53], [-1.74, 12.43, 25.32], [-5.33, 8.74, 25.63], [0.11, 13.74, 27.96], [0.12, 3.61, 27.55], [3.53, 7.09, 8.21], [3.54, 10.62, 7.79], [3.54, 10.63, 10.26], [-5.26, 5.27, 10.29], [5.27, 8.89, 10.29], [1.82, 8.9, 10.29], [-1.82, 5.27, 10.28], [-3.54, 3.54, 12.71], [0.0, 10.63, 12.78], [3.55, 7.08, 12.85], [-0.0, 7.09, 12.87], [0.0, 7.09, 15.32], [5.36, 8.81, 15.32], [-5.36, 5.36, 15.32], [-1.73, 5.36, 15.32], [1.73, 8.81, 15.32], [0.0, 7.09, 17.76], [3.54, 7.09, 17.83], [-0.0, 10.63, 17.83], [-3.54, 3.54, 17.89], [-3.54, 3.54, 20.33], [-5.27, 5.27, 20.33], [-1.82, 1.82, 20.33], [1.82, 8.9, 20.33], [-1.82, 5.27, 20.33], [-3.5, 3.53, 22.81], [-0.0, 10.63, 22.69], [3.55, 7.08, 22.79], [-0.02, 6.94, 22.89], [-0.0, 7.09, 25.3], [5.39, 8.73, 25.75], [1.74, 12.4, 25.23], [-1.69, 5.35, 25.57], [1.72, 8.82, 25.23], [0.03, 7.36, 27.9], [-0.03, 10.57, 27.28], [2.36, 2.71, 52.69], [-3.31, 6.96, 52.4], [-1.18, 6.25, 50.05], [-4.01, 4.83, 50.05], [-1.89, 4.12, 50.14], [-3.31, 6.96, 47.71], [-1.89, 4.12, 47.23], [-3.31, 6.96, 44.51], [-1.89, 4.12, 44.04], [-4.01, 4.83, 41.72], [-1.18, 6.25, 41.72], [-3.31, 6.96, 41.72], [-1.89, 4.12, 39.39], [-3.31, 6.96, 38.92], [2.36, 2.7, 36.2], [-3.31, 6.96, 35.73], [-5.44, 7.65, 33.44], [-2.56, 9.09, 33.42], [2.38, 2.7, 33.3], [-3.31, 6.96, 31.09], [-1.93, 4.14, 30.87], [-0.47, 8.37, 52.69], [0.94, 5.54, 52.4], [3.07, 4.83, 50.05], [0.24, 3.41, 50.05], [2.36, 2.7, 50.14], [0.95, 5.54, 47.71], [2.36, 2.7, 47.23], [0.95, 5.54, 44.51], [2.36, 2.71, 44.04], [0.24, 3.41, 41.72], [3.07, 4.83, 41.72], [0.95, 5.54, 41.72], [2.36, 2.7, 39.39], [0.95, 5.54, 38.92], [-0.47, 8.37, 36.2], [0.95, 5.54, 35.73], [-1.17, 6.27, 33.43], [1.67, 7.66, 33.39], [-0.45, 8.38, 33.62], [0.99, 5.52, 31.09], [2.4, 2.68, 30.85], [0.94, 12.63, 52.69], [2.36, 9.79, 52.4], [4.49, 9.08, 50.05], [1.65, 7.67, 50.05], [3.78, 6.96, 50.14], [2.36, 9.79, 47.71], [3.78, 6.96, 47.23], [2.36, 9.79, 44.51], [3.78, 6.96, 44.04], [1.66, 7.67, 41.72], [4.49, 9.08, 41.72], [2.36, 9.79, 41.72], [3.78, 6.96, 39.39], [2.36, 9.79, 38.92], [0.95, 12.63, 36.2], [2.36, 9.79, 35.73], [0.24, 10.5, 33.37], [-4.05, 4.83, 33.43], [0.93, 12.63, 33.65], [2.32, 9.78, 30.99], [3.81, 6.96, 30.26], [-1.89, 4.12, 52.69], [-0.47, 1.29, 52.4], [-5.43, 7.66, 50.05], [5.91, 6.25, 50.05], [0.95, 12.63, 50.14], [-0.47, 1.29, 47.71], [0.95, 12.63, 47.23], [-0.47, 1.29, 44.51], [0.95, 12.63, 44.04], [5.91, 6.25, 41.72], [-5.43, 7.67, 41.72], [-0.47, 1.29, 41.72], [0.95, 12.63, 39.39], [-0.47, 1.29, 38.92], [-1.89, 4.12, 36.2], [-0.47, 1.29, 35.73], [4.46, 9.06, 33.43], [0.24, 3.42, 33.44], [-1.91, 4.13, 33.3], [-0.51, 1.32, 31.12], [0.96, 12.76, 30.37], [3.78, 6.96, 52.69], [-1.89, 11.21, 52.4], [0.24, 10.5, 50.05], [-2.6, 9.08, 50.05], [-0.47, 8.37, 50.14], [-1.89, 11.21, 47.71], [-0.47, 8.37, 47.23], [-1.89, 11.21, 44.51], [-0.47, 8.38, 44.04], [-2.6, 9.08, 41.72], [0.24, 10.5, 41.72], [-1.89, 11.21, 41.72], [-0.47, 8.37, 39.39], [-1.89, 11.21, 38.92], [3.78, 6.96, 36.2], [-1.89, 11.21, 35.73], [3.1, 4.85, 33.42], [5.9, 6.25, 33.4], [3.78, 6.96, 33.71], [-1.85, 11.23, 31.0], [-0.48, 8.25, 30.41]], "relaxed_positions_A": [[-3.55, 7.09, 8.21], [-3.55, 10.62, 7.79], [-3.54, 10.63, 10.26], [1.82, 5.27, 10.29], [-1.82, 8.89, 10.29], [-5.27, 8.9, 10.29], [5.27, 5.27, 10.28], [-3.54, 10.63, 12.71], [0.0, 3.54, 12.78], [-3.54, 7.08, 12.85], [7.09, 7.09, 12.87], [0.0, 0.0, 15.32], [-1.73, 8.81, 15.32], [1.73, 5.36, 15.32], [5.36, 5.36, 15.32], [1.73, 1.73, 15.32], [0.0, 0.0, 17.76], [-3.54, 7.09, 17.83], [0.0, 3.54, 17.83], [3.54, 3.54, 17.89], [3.54, 3.54, 20.33], [1.82, 5.27, 20.33], [-1.82, 8.9, 20.33], [1.82, 1.82, 20.33], [-1.82, 12.36, 20.33], [3.52, 3.54, 22.78], [0.01, 3.54, 22.84], [-3.55, 7.08, 22.85], [0.02, 0.1, 22.92], [0.05, 14.11, 25.36], [-1.75, 8.82, 25.22], [1.73, 5.39, 25.4], [-1.71, 12.42, 25.24], [-5.32, 8.75, 25.5], [0.07, 13.88, 27.87], [0.08, 3.59, 27.53], [3.53, 7.09, 8.21], [3.54, 10.62, 7.79], [3.54, 10.63, 10.26], [-5.26, 5.27, 10.29], [5.27, 8.89, 10.29], [1.82, 8.9, 10.29], [-1.82, 5.27, 10.28], [-3.54, 3.54, 12.71], [0.0, 10.63, 12.78], [3.55, 7.08, 12.85], [-0.0, 7.09, 12.87], [0.0, 7.09, 15.32], [5.36, 8.81, 15.32], [-5.36, 5.36, 15.32], [-1.73, 5.36, 15.32], [1.73, 8.81, 15.32], [0.0, 7.09, 17.76], [3.54, 7.09, 17.83], [0.0, 10.63, 17.83], [-3.54, 3.54, 17.89], [-3.54, 3.54, 20.33], [-5.27, 5.27, 20.33], [-1.82, 1.82, 20.33], [1.82, 8.9, 20.33], [-1.82, 5.27, 20.33], [-3.51, 3.53, 22.78], [0.0, 10.63, 22.75], [3.56, 7.09, 22.86], [0.0, 7.02, 22.86], [-0.01, 7.11, 25.3], [5.42, 8.76, 25.49], [1.76, 12.38, 25.21], [-1.7, 5.36, 25.39], [1.72, 8.82, 25.24], [-0.03, 7.24, 27.83], [-0.04, 10.59, 27.32], [2.35, 2.72, 52.75], [-3.32, 6.97, 52.46], [-1.19, 6.26, 50.11], [-4.02, 4.84, 50.11], [-1.9, 4.14, 50.2], [-3.31, 6.97, 47.77], [-1.9, 4.14, 47.29], [-3.31, 6.97, 44.57], [-1.9, 4.14, 44.1], [-4.02, 4.85, 41.78], [-1.19, 6.26, 41.78], [-3.31, 6.97, 41.78], [-1.9, 4.14, 39.45], [-3.31, 6.97, 38.98], [2.36, 2.72, 36.26], [-3.31, 6.97, 35.79], [-5.44, 7.66, 33.48], [-2.57, 9.09, 33.46], [2.37, 2.72, 33.32], [-3.32, 6.97, 31.13], [-1.95, 4.14, 30.93], [-0.48, 8.39, 52.75], [0.94, 5.56, 52.46], [3.06, 4.84, 50.11], [0.23, 3.43, 50.11], [2.35, 2.72, 50.2], [0.94, 5.55, 47.77], [2.36, 2.72, 47.29], [0.94, 5.55, 44.57], [2.36, 2.72, 44.1], [0.23, 3.43, 41.78], [3.06, 4.84, 41.78], [0.94, 5.56, 41.78], [2.36, 2.72, 39.45], [0.94, 5.55, 38.98], [-0.48, 8.39, 36.26], [0.94, 5.55, 35.79], [-1.19, 6.28, 33.48], [1.63, 7.69, 33.43], [-0.47, 8.39, 33.68], [0.93, 5.52, 31.12], [2.4, 2.71, 30.9], [0.94, 12.64, 52.75], [2.35, 9.81, 52.46], [4.48, 9.1, 50.11], [1.65, 7.68, 50.11], [3.77, 6.97, 50.2], [2.36, 9.81, 47.77], [3.77, 6.97, 47.29], [2.36, 9.81, 44.57], [3.77, 6.97, 44.1], [1.65, 7.68, 41.78], [4.48, 9.1, 41.78], [2.35, 9.81, 41.78], [3.77, 6.97, 39.45], [2.36, 9.81, 38.98], [0.94, 12.64, 36.26], [2.36, 9.81, 35.79], [0.23, 10.52, 33.43], [-4.06, 4.85, 33.47], [0.93, 12.64, 33.71], [2.28, 9.84, 31.04], [3.77, 6.97, 30.8], [-1.9, 4.14, 52.75], [-0.48, 1.3, 52.46], [-5.44, 7.68, 50.11], [5.9, 6.26, 50.11], [0.94, 12.64, 50.2], [-0.48, 1.3, 47.77], [0.94, 12.64, 47.29], [-0.48, 1.3, 44.57], [0.94, 12.64, 44.1], [5.9, 6.26, 41.78], [-5.44, 7.68, 41.78], [-0.48, 1.3, 41.78], [0.94, 12.64, 39.45], [-0.48, 1.3, 38.98], [-1.9, 4.14, 36.26], [-0.48, 1.3, 35.79], [4.47, 9.09, 33.46], [0.23, 3.43, 33.48], [-1.91, 4.14, 33.33], [-0.48, 1.34, 31.14], [0.96, 12.78, 30.42], [3.77, 6.97, 52.75], [-1.9, 11.22, 52.46], [0.23, 10.51, 50.11], [-2.61, 9.1, 50.11], [-0.48, 8.39, 50.2], [-1.9, 11.22, 47.77], [-0.48, 8.39, 47.29], [-1.9, 11.22, 44.57], [-0.48, 8.39, 44.1], [-2.61, 9.1, 41.78], [0.23, 10.51, 41.78], [-1.9, 11.22, 41.78], [-0.48, 8.39, 39.45], [-1.9, 11.22, 38.98], [3.77, 6.97, 36.26], [-1.9, 11.22, 35.79], [3.08, 4.85, 33.45], [5.92, 6.26, 33.43], [3.77, 6.97, 33.28], [-1.82, 11.2, 31.03], [-0.49, 8.26, 30.46]], "largest_force_eV_per_A": 0.072}, "notes_on_the_results": {"warnings": ["Rb₂SnCl₆'s bare levels, and so the dipole, are those of its partly filled plane, and may be far from a real surface's. So may the line-up, where the crystals hardly bond.", "In the slab of Ca₄Sb₂O, the elements' potentials have shifted from the bulk's by amounts that differ by 0.28 eV, and their mean places its edges.", "In r²SCAN's narrower gaps the two crystals' bands overlap, so charge that passes between them may make the offsets too small."]}, "run_times": ["structure search with the learned potential PET-MAD and D3 (177 atoms): 299 s on 16 vCPUs (AMD EPYC).", "r²SCAN+rVV10 potentials and edges of a bulk crystal in our DFT code, 2 runs (7 to 9 atoms): 9 to 10 s each on 16 vCPUs (AMD EPYC).", "HSE06 band edges of a bulk crystal in our DFT code, 2 runs (7 to 9 atoms): 7 to 9 s each on 16 vCPUs (AMD EPYC).", "r²SCAN+rVV10 relaxation of a slab in our DFT code, 3 runs (72 to 177 atoms): 31 to 887 s each on 16 vCPUs (AMD EPYC, Intel Xeon).", "r²SCAN+rVV10 single point of a slab in our DFT code, 3 runs (72 to 177 atoms): 26 to 307 s each on 16 vCPUs (Intel Xeon)."]}